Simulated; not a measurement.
{"formula": "La13Gd3O24", "space_group": "C2", "property": "effective masses", "method": {"name": "r²SCAN without spin–orbit coupling or phonons, as the bare bands' conductivity masses, averaged over each edge's carriers at 300 K", "program": "The DFT code and BoltzTraP2 26.3.1", "known_error": "We have no test on magnets or on bands as narrow as its holes', whose masses depend strongly on the functional, and whose real carriers often hop as small polarons."}, "notes": ["A carrier's mass is the harmonic mean over directions.", "The distance to the next band is the least at one k-point, among the states within 0.1 eV of the edge.", "A density-of-states mass is that of one band with both spins which would hold as many carriers.", "Spin–orbit coupling on its heavy atoms can change the masses markedly.", "The moments are held in their order, which a real crystal may have lost at 300 K. Another order, even of nearly the same energy, can halve or double a heavy mass.", "Coordinates of k are in the reciprocal axes of the conventional cell.", "The remaining notes are on the crystal's structure and ground state.", "The gap in r²SCAN is typically 20 to 30% too narrow, by our tests.", "r²SCAN can choose the wrong magnetic order, or give one to a crystal that really has none."], "caution": "Some of these results are doubtful; see the notes after them.", "values": {"electron_mass_mₑ": 0.74, "electron_masses_by_direction_mₑ": {"at 17° from a": 0.76, "across that direction": 0.73}, "electron_density_of_states_mass_mₑ": 0.59, "effective_density_of_conduction_states_at_300_K_per_cm3": 1.2e+19, "conduction_bottom_at": "Γ", "distance_to_the_next_conduction_band_of_its_spin_eV": 0.32, "distance_to_the_conduction_bottom_of_the_other_spin_eV": 0.02, "hole_mass_mₑ": 9.0, "hole_masses_by_direction_mₑ": {"at 7° from the normal to the bc plane": 7.2, "along b": 9.6, "at 7° from c": 11}, "hole_density_of_states_mass_mₑ": 7.2, "effective_density_of_valence_states_at_300_K_per_cm3": 4.8e+20, "valence_top_at": "near k = (0, 0.67, 0)", "distance_to_the_next_valence_band_of_its_spin_eV": 0.0, "distance_to_the_valence_top_of_the_other_spin_eV": 0.02}, "structure": {"cell": {"a": 15.914, "b": 11.255, "c": 11.277, "beta": 134.92}, "sites": [["La", "2a", 0, 0, 0], ["La", "2a", 0, 0.4972, 0], ["La", "2b", 0, 0.0515, 0.5], ["La", "4c", 0.0045, 0.7734, 0.7559], ["La", "4c", 0.0058, 0.2796, 0.7512], ["La", "4c", 0.2204, 0.5272, 0.4723], ["La", "4c", 0.2484, 0.2778, 0.7216], ["La", "4c", 0.2492, 0.7745, 0.779], ["Gd", "2b", 0, 0.5575, 0.5], ["Gd", "4c", 0.2199, 0.0256, 0.9707], ["O", "4c", 0.0974, 0.4093, 0.4926], ["O", "4c", 0.1025, 0.6477, 0.2123], ["O", "4c", 0.1031, 0.1473, 0.9883], ["O", "4c", 0.1031, 0.9046, 0.7172], ["O", "4c", 0.1271, 0.1387, 0.4789], ["O", "4c", 0.1279, 0.9152, 0.276], ["O", "4c", 0.1305, 0.6265, 0.7777], ["O", "4c", 0.1327, 0.6741, 0.5146], ["O", "4c", 0.1338, 0.4204, 0.983], ["O", "4c", 0.1382, 0.3761, 0.2618], ["O", "4c", 0.1443, 0.8831, 0.02], ["O", "4c", 0.1459, 0.1674, 0.7699]], "relaxed_in": "r²SCAN", "starting_structure": "a guess, made by putting other elements into another crystal's structure, and relaxing or resizing it with learned potentials"}, "ground_state": {"method": "r²SCAN", "program": "dft", "energy_above_hull_meV_per_atom": 10, "magnetic_order": "ferrimagnetic", "kind_of_order_is_decided_in_this_method": false}, "notes_on_the_results": {"notes": ["HSE06 puts the valence top at zone-boundary point k = (1, 0, −1), so the holes' masses may differ from these.", "The remaining notes are on the crystal's structure and ground state.", "The magnetic order is undecided, since the lowest states are too close to rank with confidence."]}, "run_times": {"this_property": ["r²SCAN single point with band energies, 8 runs (40 atoms, 72 k-points, spin-polarised): from 94 s (bands at 1 k-point) to 8.3 min (bands at 238 k-points) on 16 vCPUs (AMD EPYC), summing to 44 min.", "BoltzTraP2, band interpolation and Boltzmann transport (40 atoms, 42 bands, 402 irreducible k-points): 11 s on 4 vCPUs (AMD EPYC).", "Together these used 12 vCPU-hours."]}}